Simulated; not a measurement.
{"series": "On the (100) face of a rock-salt oxide, TiF₄ converts the oxide: a metal atom leaves with F ligands, and the rest of the reagent stays", "what_changes": "the compound", "about": "These values are gathered from the members' own records, and the series may have further members that aren't given here. A pair of members is compared in the methods that have both. The methods disagree on it if two put it in opposite orders, each by more than any stated margin, and it's otherwise too close to tell if one is within that margin. Signs are counted likewise. A percentage is null where the mean size is within the margin. Agreement between methods doesn't show that they're right.", "quantities": [{"quantity": "the energy of the conversion, in eV", "methods_and_checks": ["A model of a step in thermal atomic layer etching. Materials and reagents are varied systematically, so this pair needn't be a known or workable etch. Each value is the energy of its equation's right side less the left, so a large positive one is a very unfavourable step. What isn't in square brackets is a gas. Each gas is the one written molecule, though some would condense or form dimers, as those of Al and Ga do strongly. A conversion counts from the free reagent and the bare surface, so it includes the binding of all that stays. The merely adsorbed reagent may lie far lower, so a negative value doesn't show that the oxide is etched. Plane-wave PAW DFT, with no zero-point terms. Learned potentials proposed the structures, r²SCAN+rVV10 converged them, and any other method is a single point on those. RPBE has no dispersion term, so can put a state that dispersion binds, as it does a large adsorbed molecule, far too high. This sort of step hasn't been checked against measurements on surfaces. With two or more ligands on the atom, one search alone can miss a far lower form. "], "members": [{"member": "CaO", "note": "[surface] + TiF₄ → [converted surface, 2 F] + CaF₂.", "r²SCAN+rVV10": -0.1, "HSE06-D3(BJ)": -0.17, "rev-vdW-DF2": -0.08, "RPBE": -0.19, "ωB97M-V": -0.05}, {"member": "CoO", "note": "[surface] + TiF₄ → [converted surface, 2 F] + CoF₂. HSE06-D3(BJ), RPBE and rev-vdW-DF2 are less sure here.", "r²SCAN+rVV10": 1.21, "HSE06-D3(BJ)": 1.09, "rev-vdW-DF2": 1.13, "RPBE": 1.47}, {"member": "MgO", "note": "[surface] + TiF₄ → [converted surface, 2 F] + MgF₂.", "r²SCAN+rVV10": 1.01, "HSE06-D3(BJ)": 0.92, "rev-vdW-DF2": 0.97, "RPBE": 1.35, "ωB97M-V": 0.95}, {"member": "NiO", "note": "[surface] + TiF₄ → [converted surface, 2 F] + NiF₂. HSE06-D3(BJ) is less sure here.", "r²SCAN+rVV10": 1.85, "HSE06-D3(BJ)": 1.54, "rev-vdW-DF2": 1.69, "RPBE": 1.89, "ωB97M-V": 1.73}], "agreement": {"margin": 0.03, "all methods but RPBE": {"on_each_member's_sign": {"agree": 4, "disagree": 0}, "on_each_pair's_order": {"agree": 6, "disagree": 0}}, "all methods": {"on_each_member's_sign": {"agree": 4, "disagree": 0}, "on_each_pair's_order": {"agree": 6, "disagree": 0}}, "HSE06-D3(BJ) against r²SCAN+rVV10": {"on_each_member's_sign": {"agree": 4, "disagree": 0}, "on_each_pair's_order": {"agree": 6, "disagree": 0}, "mean_difference": -0.147, "mean_absolute_difference_as_percent_of_the_mean_size": 14.1, "mean_absolute_difference_in_changes_between_members_as_percent_of_their_mean_size": 12.4}, "rev-vdW-DF2 against r²SCAN+rVV10": {"on_each_member's_sign": {"agree": 4, "disagree": 0}, "on_each_pair's_order": {"agree": 6, "disagree": 0}, "mean_difference": -0.065, "mean_absolute_difference_as_percent_of_the_mean_size": 7.2, "mean_absolute_difference_in_changes_between_members_as_percent_of_their_mean_size": 9.6}, "ωB97M-V against r²SCAN+rVV10": {"on_each_member's_sign": {"agree": 3, "disagree": 0}, "on_each_pair's_order": {"agree": 3, "disagree": 0}, "mean_difference": -0.0433, "mean_absolute_difference_as_percent_of_the_mean_size": 7.8, "mean_absolute_difference_in_changes_between_members_as_percent_of_their_mean_size": 8.7}, "RPBE against r²SCAN+rVV10": {"on_each_member's_sign": {"agree": 4, "disagree": 0}, "on_each_pair's_order": {"agree": 6, "disagree": 0}, "mean_difference": 0.137, "mean_absolute_difference_as_percent_of_the_mean_size": 17.5, "mean_absolute_difference_in_changes_between_members_as_percent_of_their_mean_size": 25.0}}}]}